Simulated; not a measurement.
{"property": "binding of a point defect to a dislocation", "host": "Mo", "host_structure": "bcc", "dislocation": "⟨100⟩ edge dislocation", "burgers_vector": "⟨100⟩, 3.13 Å long", "line": "⟨011⟩", "glide_plane": "{011}", "defect": "P in place of Mo", "series": ["Substitutes for Mo, and its vacancy, at the ⟨100⟩ edge dislocation in Mo, by defect", "P in place of Mo at the dislocations of Mo, by dislocation", "Substitutional P at the ⟨100⟩ edge dislocation in bcc elements, by host"], "definition": "The defect's energy in the perfect crystal less that at its best place found at the core, each over the same cell without it, so that a positive value means attraction. The defect is defined by the atoms added and removed, and may take any shape.", "cell": "A periodic cell of 588 atoms, 8.9 Å long along the line, has two straight dislocations of opposite sign. Each lies 20 Å from the nearest other, and the cell was strained to cancel its mean normal stresses across the line, which leaves shear stresses of up to 0.5 GPa. One dislocation takes the defect.", "method": "Plane-wave PAW DFT in our DFT code, at 0 K, with no vibrations or spin–orbit coupling. Every run has a cutoff of 330 eV (the middle of its fade, and below the program's default for many elements) and Gaussian smearing of 0.25 eV. PBEsol relaxed the structures, at its own lattice. The values in r²SCAN and RPBE are single points on those, scaled to each one's own volume. Each supercell's energy follows our DFT code's search for lower electronic states, magnetic ones included. The reference is a perfect supercell of 252 atoms with the same length along the line. Forces are under 0.02 eV/Å, with the atoms over 11 Å across the line from the defect held, on a 1×1×2 k-mesh that is shifted by a quarter step. Half-shifted meshes of 2×2×7 and 3×3×7 in the two cells, run from the same moments with no new search, change PBEsol's binding by +0.02 eV, which is added to each method's value. They also decide between places within 0.08 eV.", "search": "At the core the learned potential PET-MAD made 47 relaxations, from unlike sites and from random leaps. DFT relaxed 4 structures: the lowest of those and some sites picked for their strain or bonding. The perfect crystal was searched likewise, with 1 in DFT.", "known_errors": "This kind of calculation narrowly missed its check against measurements. r²SCAN gave 9 of 13 bindings within a factor of 1.5 (median error 18%), while H in Al, N in Fe, O in Ta and Ag in Al were 36 to 70% too weak. Differences between like cases had 13 of 16 signs right, but a median error of 53%, where 50% was allowed. That covers only the hosts Al, Fe, Ni, Cu, Ag, Ta and W. In a test with embedded-atom potentials, this cell bound a vacancy 3% more strongly in W and 0% more strongly in Fe than a cell over twice as wide. In 5 DFT repeats, a line at least half as long again changed the binding by 0.015 eV (3%) on average. In 11 random cases, a search twice as wide and from another seed changed none by over 0.03 eV (3%). On nine bindings in Al, Cu, Mo and W, eight of them in smaller cells, r²SCAN in VASP differed by 0.012 eV (2%) on average, and by at most 0.035 eV (9%). On 27 in Al, Nb and Ta it differed by 0.029 eV (4%) on average, and most for Fe, whose moments differed too: by 0.12 eV (14%) in Ta, and by 0.23 eV in Nb, where our DFT code found no binding. In 58 tests of r²SCAN, PBEsol and RPBE on small cells, these settings gave forces within 0.5% of those at 600 eV with the default cores.", "binding_energy_eV": {"PBEsol": 2.61, "r²SCAN": 2.77, "RPBE": 2.55}, "agreement": "All find attraction. They span 0.22 eV, or 8% of their mean size.", "by_place": {"about": "PBEsol's binding at each unlike place that it relaxed, on the relaxations' mesh, plus the finer meshes' change of the best place's binding. So the other rows can be 0.1 eV off.", "columns": ["x from the core's middle (Å)", "y", "the clean site's volume (% over the crystal's)", "nearest atoms", "binding (eV)"], "rows": [[0.8, -1.5, -6.2, "9 Mo at 2.43–2.74 Å", 2.61], [-0.7, -1.4, 1.6, "9 Mo at 2.47–2.76 Å", 2.29], [0.8, 2.2, 23.7, "6 Mo at 2.35–2.93 Å", 1.23], [3.9, -14.6, -0.3, "14 Mo at 2.67–3.16 Å", 0.03, "between the dislocations"]]}, "structures_in_PBEsol": {"about": "Of the main states. Atoms are given in Å from the guest, with z along the line, and at the core y normal to {011}. The crystal's nearest neighbours are 2.71 Å apart. A Löwdin charge depends on its basis, and suits only a comparison of the two places.", "clean_core": {"atoms_unlike_the_crystal's_by_common_neighbour_analysis_in_4.43_ang_of_line": {"other": 12}}, "at_the_core": {"ang_from_the_core's_middle": 1.7, "side": "the extra half-plane's (compressed)", "clean_site's_Voronoi_volume_percent_over_the_crystal's": -6.2, "nearest_atoms": "9 Mo at 2.43–2.74 Å", "ang_off_its_site": 0.07, "host_atoms_that_moved_over_0.3_bonds": 0, "Lowdin_charge_e": -0.1, "moment_added_to_the_cell_muB": 0.0, "atoms": ["P 0.00 0.00 0.00", "Mo 0.56 2.36 0.00", "Mo -1.46 -1.99 0.00", "Mo 1.47 -2.02 0.00", "Mo -1.32 0.30 2.15", "Mo -1.32 0.30 -2.15", "Mo 1.33 0.19 -2.18", "Mo 1.33 0.19 2.18", "Mo -2.67 0.50 0.00", "Mo 2.72 0.36 0.00", "Mo 0.01 -2.10 -2.24", "Mo 0.01 -2.10 2.24"]}, "in_the_perfect_crystal": {"nearest_atoms": "14 Mo at 2.68–3.13 Å", "ang_off_its_site": 0.0, "host_atoms_that_moved_over_0.3_bonds": 0, "Lowdin_charge_e": -0.18, "moment_added_to_the_cell_muB": 0.0, "atoms": ["P 0.00 0.00 0.00", "Mo 1.55 2.19 0.00", "Mo 1.55 0.00 2.19", "Mo -1.55 -2.20 0.00", "Mo -1.55 0.00 -2.20", "Mo -1.56 0.00 2.20", "Mo 1.55 0.00 -2.20", "Mo -1.56 2.20 0.00", "Mo 1.56 -2.20 0.00", "Mo 0.00 2.21 2.21", "Mo 3.12 -0.01 0.00", "Mo 0.00 -2.21 -2.21", "Mo -0.01 2.21 -2.21", "Mo 0.00 -2.21 2.21", "Mo -3.13 0.00 0.00"]}}, "run_times": ["PBEsol relaxation of the host alone in the dipole's cell, with a search for lower electronic states, in our DFT code (588 atoms): 166 s on one H200.", "a search of a defect's sites and shapes, with the learned potential PET-MAD, 2 runs (252 to 588 atoms): 69 to 197 s each on 16 vCPUs (AMD EPYC).", "PBEsol relaxation of the defect in the dipole's cell, with a search for lower electronic states, in our DFT code, 4 runs (588 atoms): 160 to 200 s each on one H100.", "PBEsol single point of the host alone in the dipole's cell, on a finer mesh, in our DFT code (588 atoms): 70 s on one H200.", "PBEsol single point of the defect in the dipole's cell, on a finer mesh, in our DFT code (588 atoms): 77 s on one H100.", "r²SCAN single point of the defect in the dipole's cell, with a search for lower electronic states, in our DFT code (588 atoms): 255 s on one H100.", "r²SCAN single point of the host alone in the dipole's cell, with a search for lower electronic states, in our DFT code (588 atoms): 254 s on one H200.", "RPBE single point of the defect in the dipole's cell, with a search for lower electronic states, in our DFT code (588 atoms): 140 s on one H100.", "RPBE single point of the host alone in the dipole's cell, with a search for lower electronic states, in our DFT code (588 atoms): 136 s on one H200.", "PBEsol relaxation of the host alone in the perfect supercell, with a search for lower electronic states, in our DFT code (252 atoms): 1,207 s on 16 vCPUs (AMD EPYC).", "PBEsol relaxation of the defect in the perfect supercell, with a search for lower electronic states, in our DFT code (252 atoms): 35 s on one H100.", "PBEsol single point of the host alone in the perfect supercell, on a finer mesh, in our DFT code (252 atoms): 23 s on one H200.", "PBEsol single point of the defect in the perfect supercell, on a finer mesh, in our DFT code (252 atoms): 26 s on one H100.", "r²SCAN single point of the defect in the perfect supercell, with a search for lower electronic states, in our DFT code (252 atoms): 54 s on one H100.", "r²SCAN single point of the host alone in the perfect supercell, with a search for lower electronic states, in our DFT code (252 atoms): 2,073 s on 16 vCPUs (AMD EPYC).", "RPBE single point of the defect in the perfect supercell, with a search for lower electronic states, in our DFT code (252 atoms): 31 s on one H100.", "RPBE single point of the host alone in the perfect supercell, with a search for lower electronic states, in our DFT code (252 atoms): 1,298 s on 16 vCPUs (AMD EPYC)."]}